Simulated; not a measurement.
{"material": "Cmcm Sr₃Sn₂O₇(100) on P-42₁m BaTe₃(001)", "family": "junctions of semiconductors and insulators", "design": {"substrate": "BaTe3", "film": "Sr3Sn2O7", "fit": 1}, "method": "One abrupt interface between two stoichiometric slabs in vacuum, at 0 K, with the film strained to the substrate. Indices are on the axes of each space group's standard setting. Each crystal was relaxed beforehand in r²SCAN+rVV10 in VASP. The learned potential PET-MAD ranked its faces and endings, and with D3 chose the arrangement, and but for magnetic metals and some other magnets set the film's thinning and inner displacements and each slab's far face, which DFT holds as they are. r²SCAN+rVV10 in our DFT code (PAW, 480 eV, dipole correction) relaxed up to 6 Å on each side of the interface, and the same atoms of each slab alone, for up to three pairs of endings. The values are those of the pair with the highest work of separation less the cost of its two cuts, which is the potential's less what the bare slabs gain in DFT. Band edges are those of the unstrained bulk crystals in HSE06, plus any spin–orbit shift from r²SCAN in VASP, lined up by the atoms' potentials in each slab's middle, and followed to the interface along any field there.", "check_against_measurements": {"summary": "The valence offsets were compared with published measurements on 103 pairs, whatever face was measured, and the conduction offsets on 40, many of them derived from measured gaps. They were 0.91 and 0.93 eV off (root mean square). Half of the valence offsets were within 0.38 eV, but 19 missed by over 1 eV, and the worst by 3.9 eV. Sorted afterwards, those with a face that is said to be made neutral by a partly filled plane, or with a warning of a field, did no better than predicting no change, and those with a gap of over 6 eV were about 1.2 eV off. The work and the dipole are unchecked. About a fifth of the library was added after this comparison: most of its magnets, ordered alloys and semimetals, every crystal of over 24 atoms, and those with Pr, Nd or a noble gas.", "properties": {"valence offset": {"bar": "missed, with a mean error in a change of 0.92 eV, against a bar of 0.35 and 1.76 for predicting no change", "least_change_taken_as_resolved": "0.95 eV"}, "conduction offset": {"bar": "missed, with a mean error in a change of 0.70 eV, against a bar of 0.35 and 1.42 for predicting no change", "least_change_taken_as_resolved": "0.95 eV"}}}, "known_limit": "Our DFT code often warns that a k-mesh, which is shifted off Γ, lacks the crystal's symmetry. For 107 bulk crystals with that warning, the HSE06 gaps were within 0.1 eV of VASP's. Its effect on the slabs is untested.", "warnings": ["Nothing tests how far the two crystals would react in time, or whether this interface could be grown. Other faces, endings or oxygen contents can give very different values."], "caution": "Some of these results are doubtful; see the notes after them.", "substrate": {"formula": "BaTe3", "space_group": "P-42_1m", "lattice_lengths_A": [7.971, 7.971, 4.426], "face": "(001)", "cells_in_the_ending": 1, "outer_planes_before_relaxing": "Te₂, Te at 1.7 Å, Ba₂ at 2.2 Å, Te at 2.7 Å (the cut goes through a plane of Te₄, and leaves it partly filled, with Te₂)", "on_the_relaxed_bare_face": "each element's outermost atom lies at a depth of 0.0 Å for Te and 2.0 Å for Ba", "hse06_gap_eV": 1.38, "r2scan_rvv10_gap_without_spin_orbit_coupling_eV": 1.07, "spin_orbit_coupling_included": true, "bare_ionisation_energy_eV": 6.11, "bare_electron_affinity_eV": 4.73}, "film": {"formula": "Sr3Sn2O7", "space_group": "Cmcm", "lattice_lengths_A": [20.533, 5.791, 5.709], "face": "(100)", "cells_in_the_ending": 1, "outer_planes_before_relaxing": "Sr₂O₂, Sn₂O₂ at 1.9 Å, O₂ at 2.3 Å", "on_the_relaxed_bare_face": "each element's outermost atom lies at a depth of 0.0 Å for O, 0.1 Å for Sr and 2.0 Å for Sn", "note": "The lattice lengths are the unstrained crystal's, and the bare levels the strained film's.", "hse06_gap_eV": 4.13, "r2scan_rvv10_gap_without_spin_orbit_coupling_eV": 3.16, "spin_orbit_coupling_included": true, "bare_ionisation_energy_eV": 5.17, "bare_electron_affinity_eV": 1.04}, "fit": "2 cells of Sr₃Sn₂O₇(100) on 1 of BaTe₃(001), with [011] along [100], in 63.5 Å² and 136 atoms; the film is strained by −1.3% and −2.7% in the plane and +1.8% along its normal", "values": {"valence_offset_eV": -0.81, "conduction_offset_eV": 1.94, "work_of_separation_J_per_m2": 0.38, "shortest_distance_across_A": 2.21, "interface_dipole_eV": -1.76, "alignment": "straddling (type I), with the lower conduction edge in BaTe₃ and the higher valence edge in BaTe₃"}, "standard_errors": {}, "definitions": {"valence_offset_eV": "The film's valence edge less the substrate's.", "conduction_offset_eV": "The film's conduction edge less the substrate's.", "work_of_separation_J_per_m2": "The energy to part the interface into two relaxed slabs, with the film still strained.", "shortest_distance_across_A": "The shortest distance between an atom of the substrate and one of the film.", "interface_dipole_eV": "How far joining raises the film's levels against the substrate's, from where a common vacuum level puts them."}, "search": ["the learned potential PET-MAD, with D3's dispersion, relaxed 32 placings, and has a work of separation of 0.43 J/m² for this one", "BaTe₃ ends, before relaxing and in one cell of its face, in Te₂, Te at 1.7 Å, Ba₂ at 2.2 Å, Te at 2.7 Å (the cut goes through a plane of Te₄, and leaves it partly filled, with Te₂)", "Sr₃Sn₂O₇ ends, before relaxing and in one cell of its face, in Sr₂O₂, Sn₂O₂ at 1.9 Å, O₂ at 2.3 Å"], "other_endings": [], "bonding": "shortest distance across 2.21 Å (O–Te, the film's atom first); contacts within 1.17 times their covalent radii and 0.7 Å of both atoms' shortest: O–Te 1.6 per nm² at 2.21 Å, Sr–Te 3.1 per nm² at 3.36–3.73 Å", "structure": {"cell_A": [[7.971, 0.0, 0.0], [0.0, 7.971, 0.0], [0.0, 0.0, 57.6]], "symbols": "Te Te Te Ba Ba Te Te Te Te Te Te Ba Ba Te Te Te Te Te Te Ba Ba Te Te Te Te Te Te Ba Ba Te Te Te Te Te Te Ba Ba Te Te Te O O Sr Sr O O Sn Sn O O Sr Sr O O O O Sn Sn O O Sr Sr O O O O Sr Sr O O Sn Sn O O Sr Sr O O O O Sn Sn O O Sr Sr O O O O Sr Sr O O Sn Sn O O Sr Sr O O O O Sn Sn O O Sr Sr O O O O Sr Sr O O Sn Sn O O Sr Sr O O O O Sn Sn O O Sr Sr O O", "substrate_atoms": 40, "positions_from_the_learned_potential_A": [[1.58, 5.58, 7.19], [6.37, 2.4, 7.19], [7.96, 3.99, 8.84], [7.97, 0.02, 9.28], [3.98, 4.0, 9.28], [3.99, 0.01, 10.05], [2.31, 1.67, 11.54], [5.65, 6.31, 11.54], [1.64, 5.63, 11.58], [6.32, 2.35, 11.58], [0.0, 3.99, 13.21], [0.0, 0.0, 13.75], [3.99, 3.99, 13.75], [3.99, 0.0, 14.28], [2.38, 1.6, 15.94], [5.59, 6.37, 15.94], [1.6, 5.59, 15.97], [6.37, 2.38, 15.97], [0.0, 3.99, 17.63], [0.0, 0.0, 18.17], [3.99, 3.99, 18.17], [3.99, 0.0, 18.71], [2.38, 1.6, 20.37], [5.59, 6.37, 20.37], [1.6, 5.59, 20.4], [6.37, 2.38, 20.4], [0.0, 3.99, 22.06], [0.0, 0.0, 22.6], [3.99, 3.99, 22.6], [3.99, 0.0, 23.14], [2.33, 1.66, 24.77], [5.65, 6.33, 24.73], [1.69, 5.66, 24.8], [6.31, 2.3, 24.95], [0.06, 3.99, 26.37], [0.05, 7.91, 27.02], [3.95, 3.99, 27.03], [3.73, 0.07, 27.43], [2.69, 1.78, 29.58], [5.47, 6.51, 29.05], [0.63, 0.54, 50.41], [0.3, 4.19, 50.41], [2.24, 2.49, 50.26], [6.33, 2.58, 50.26], [6.39, 0.84, 48.54], [7.97, 6.41, 48.54], [0.4, 0.43, 48.37], [0.42, 4.43, 48.37], [0.8, 2.42, 48.13], [2.41, 0.03, 48.13], [6.47, 2.36, 46.3], [2.47, 2.34, 46.3], [0.63, 4.66, 46.32], [0.17, 0.21, 46.32], [0.44, 2.39, 44.57], [2.43, 0.4, 44.57], [0.44, 4.39, 44.27], [0.44, 0.4, 44.27], [6.42, 0.4, 44.01], [0.44, 6.38, 44.01], [6.44, 2.42, 42.39], [2.41, 2.37, 42.39], [0.24, 4.19, 42.21], [0.64, 0.6, 42.21], [2.63, 2.59, 39.97], [6.22, 2.2, 39.97], [0.42, 0.38, 39.8], [0.46, 4.41, 39.8], [0.44, 2.4, 38.17], [2.43, 0.4, 38.17], [2.43, 2.39, 37.92], [6.42, 2.39, 37.91], [6.42, 0.4, 37.61], [0.44, 6.37, 37.61], [0.39, 4.43, 35.88], [0.38, 0.45, 35.89], [6.66, 2.56, 35.87], [2.26, 2.1, 35.87], [2.09, 4.35, 34.1], [4.43, 2.76, 34.01], [6.45, 2.37, 33.8], [2.44, 2.37, 33.81], [0.47, 1.92, 33.66], [2.87, 0.4, 33.54], [0.52, 4.38, 31.88], [0.58, 0.19, 31.9], [6.22, 2.29, 31.78], [2.45, 2.76, 31.74], [4.62, 4.53, 50.41], [4.29, 0.21, 50.41], [6.23, 6.47, 50.26], [2.35, 6.57, 50.26], [2.4, 4.83, 48.54], [3.98, 2.42, 48.54], [4.39, 4.41, 48.37], [4.4, 0.44, 48.37], [4.79, 6.41, 48.13], [6.39, 4.02, 48.13], [2.49, 6.34, 46.3], [6.46, 6.32, 46.3], [4.61, 0.68, 46.32], [4.15, 4.2, 46.32], [4.43, 6.38, 44.57], [6.42, 4.39, 44.57], [4.43, 0.4, 44.27], [4.42, 4.38, 44.27], [2.43, 4.38, 44.01], [4.43, 2.39, 44.01], [2.45, 6.4, 42.39], [6.4, 6.36, 42.39], [4.23, 0.2, 42.21], [4.62, 4.58, 42.21], [6.62, 6.57, 39.97], [2.24, 6.18, 39.97], [4.41, 4.37, 39.8], [4.44, 0.42, 39.8], [4.43, 6.38, 38.17], [6.42, 4.39, 38.17], [6.42, 6.38, 37.92], [2.44, 6.38, 37.91], [2.44, 4.39, 37.61], [4.43, 2.39, 37.61], [4.4, 0.47, 35.86], [4.36, 4.41, 35.85], [2.74, 6.59, 35.86], [6.2, 6.11, 35.88], [6.07, 0.36, 34.04], [0.48, 6.72, 34.13], [2.48, 6.35, 33.81], [6.46, 6.33, 33.85], [4.47, 5.95, 33.6], [6.88, 4.35, 33.72], [4.71, 0.24, 31.86], [4.49, 4.23, 31.84], [2.2, 6.19, 31.81], [6.69, 6.48, 31.83]], "relaxed_positions_A": [[1.58, 5.58, 7.19], [6.37, 2.4, 7.19], [7.96, 3.99, 8.84], [7.97, 0.02, 9.28], [3.98, 4.0, 9.28], [3.99, 0.01, 10.05], [2.31, 1.67, 11.54], [5.65, 6.31, 11.54], [1.64, 5.63, 11.58], [6.32, 2.35, 11.58], [0.0, 3.99, 13.21], [0.0, 0.0, 13.75], [3.99, 3.99, 13.75], [3.99, 0.0, 14.28], [2.38, 1.6, 15.94], [5.59, 6.37, 15.94], [1.6, 5.59, 15.97], [6.37, 2.38, 15.97], [0.0, 3.99, 17.63], [0.0, 0.0, 18.17], [3.99, 3.99, 18.17], [3.99, 0.0, 18.71], [2.38, 1.6, 20.37], [5.59, 6.37, 20.37], [1.6, 5.59, 20.4], [6.37, 2.38, 20.4], [0.0, 3.99, 22.06], [0.0, 0.0, 22.6], [3.99, 3.99, 22.6], [3.99, 0.0, 23.14], [2.34, 1.63, 24.75], [5.61, 6.35, 24.74], [1.63, 5.62, 24.89], [6.32, 2.32, 24.92], [0.01, 3.96, 26.43], [0.03, 8.0, 27.11], [3.96, 3.95, 27.11], [3.7, 0.12, 27.42], [2.66, 1.87, 29.75], [5.43, 6.54, 29.04], [0.63, 0.55, 50.42], [0.3, 4.2, 50.42], [2.24, 2.49, 50.28], [6.33, 2.59, 50.28], [6.39, 0.85, 48.56], [7.96, 6.42, 48.56], [0.4, 0.43, 48.39], [0.41, 4.43, 48.39], [0.8, 2.43, 48.15], [2.4, 0.04, 48.15], [6.47, 2.36, 46.32], [2.47, 2.35, 46.31], [0.62, 4.67, 46.34], [0.16, 0.22, 46.34], [0.44, 2.4, 44.59], [2.43, 0.41, 44.59], [0.44, 4.39, 44.29], [0.43, 0.41, 44.29], [6.42, 0.41, 44.03], [0.44, 6.39, 44.03], [6.43, 2.42, 42.41], [2.41, 2.38, 42.41], [0.24, 4.2, 42.23], [0.64, 0.6, 42.23], [2.63, 2.59, 39.99], [6.22, 2.21, 39.99], [0.42, 0.39, 39.81], [0.45, 4.42, 39.81], [0.44, 2.4, 38.19], [2.43, 0.41, 38.19], [2.43, 2.4, 37.93], [6.42, 2.4, 37.93], [6.42, 0.41, 37.63], [0.44, 6.38, 37.63], [0.4, 4.44, 35.9], [0.39, 0.45, 35.91], [6.66, 2.57, 35.88], [2.26, 2.11, 35.88], [2.08, 4.36, 34.09], [4.43, 2.77, 34.0], [6.45, 2.37, 33.81], [2.44, 2.38, 33.84], [0.47, 1.95, 33.66], [2.85, 0.42, 33.53], [0.51, 4.4, 31.91], [0.55, 0.19, 31.93], [6.23, 2.29, 31.79], [2.46, 2.83, 31.74], [4.61, 4.54, 50.42], [4.28, 0.21, 50.42], [6.23, 6.48, 50.28], [2.34, 6.58, 50.28], [2.4, 4.84, 48.56], [3.98, 2.43, 48.56], [4.38, 4.42, 48.39], [4.4, 0.45, 48.39], [4.79, 6.42, 48.15], [6.39, 4.03, 48.15], [2.49, 6.35, 46.32], [6.45, 6.33, 46.31], [4.61, 0.68, 46.34], [4.15, 4.2, 46.34], [4.42, 6.39, 44.59], [6.42, 4.39, 44.59], [4.43, 0.41, 44.29], [4.42, 4.39, 44.29], [2.43, 4.39, 44.03], [4.42, 2.4, 44.03], [2.45, 6.41, 42.41], [6.4, 6.37, 42.41], [4.22, 0.21, 42.23], [4.62, 4.59, 42.23], [6.61, 6.58, 39.99], [2.24, 6.19, 39.99], [4.4, 4.38, 39.81], [4.44, 0.43, 39.81], [4.42, 6.39, 38.19], [6.41, 4.39, 38.19], [6.41, 6.39, 37.93], [2.43, 6.39, 37.93], [2.43, 4.39, 37.63], [4.42, 2.4, 37.63], [4.41, 0.47, 35.89], [4.37, 4.42, 35.88], [2.73, 6.6, 35.87], [6.19, 6.13, 35.9], [6.08, 0.38, 34.05], [0.48, 6.73, 34.14], [2.47, 6.37, 33.82], [6.46, 6.34, 33.88], [4.46, 5.98, 33.62], [6.86, 4.36, 33.74], [4.71, 0.23, 31.87], [4.53, 4.28, 31.86], [2.19, 6.21, 31.82], [6.69, 6.47, 31.85]], "largest_force_eV_per_A": 0.053}, "notes_on_the_results": {"warnings": ["BaTe₃'s bare levels, and so the dipole, are those of its partly filled plane, and may be far from a real surface's. So may the line-up, where the crystals hardly bond."]}, "run_times": ["structure search with the learned potential PET-MAD and D3 (136 atoms): 322 s on 16 vCPUs (Intel Xeon).", "r²SCAN+rVV10 potentials and edges of a bulk crystal in our DFT code, 2 runs (8 to 24 atoms): 6 to 11 s each on 16 vCPUs (AMD EPYC).", "HSE06 band edges of a bulk crystal in our DFT code (8 atoms): 32 s on 16 vCPUs (Intel Xeon).", "HSE06 band edges of a bulk crystal in our DFT code (24 atoms): 8 s on 60 vCPUs (AMD EPYC).", "r²SCAN+rVV10 relaxation of a slab in our DFT code, 3 runs (40 to 136 atoms): 59 to 758 s each on 16 vCPUs (AMD EPYC, Intel Xeon).", "r²SCAN+rVV10 single point of a slab in our DFT code, 3 runs (40 to 136 atoms): 76 to 869 s each on 16 vCPUs (AMD EPYC, Intel Xeon)."]}